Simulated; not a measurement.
{"formula": "AgB4O6F", "space_group": "C2", "property": "effective masses", "method": {"name": "r²SCAN without spin–orbit coupling or phonons, as the bare bands' conductivity masses, averaged over each edge's carriers at 300 K", "program": "The DFT code and BoltzTraP2 26.3.1", "known_error": "We have no test on bands as narrow as its holes', whose masses depend strongly on the functional, and whose real carriers often hop as small polarons, while in our tests the electrons' masses of 12 semiconductors were 8% off HSE06's."}, "notes": ["The layers lie in the ab plane.", "A carrier's mass is the harmonic mean over directions.", "The distance to the next band is the least at one k-point, among the states within 0.1 eV of the edge.", "Values are capped at 50 mₑ. A heavier mass is only rough, and the interpolation's noise can make it far too light.", "The remaining notes are on the crystal's structure and ground state.", "r²SCAN puts Cu's and Ag's filled d levels too high, so such a compound's gap is typically 0.8 to 1.5 eV too narrow, and can close."], "values": {"electron_mass_mₑ": 0.7, "electron_masses_by_direction_mₑ": {"along b": 0.67, "at 15° from the normal to the ab plane": 0.68, "at 15° from a": 0.77}, "electron_mass_within_layers_mₑ": 0.71, "electron_density_of_states_mass_mₑ": 0.69, "effective_density_of_conduction_states_at_300_K_per_cm3": 1.5e+19, "conduction_bottom_at": "Γ", "distance_to_the_next_conduction_band_eV": 1.62, "hole_mass_mₑ": 16, "hole_masses_by_direction_mₑ": {"along b": 7.0, "along a": 22, "normal to the ab plane": "over 50"}, "hole_mass_within_layers_mₑ": 11, "hole_density_of_states_mass_mₑ": 18, "effective_density_of_valence_states_at_300_K_per_cm3": 1.9e+21, "valence_top_at": "Γ", "distance_to_the_next_valence_band_eV": 0.0}, "structure": {"cell": {"a": 11.402, "b": 6.558, "c": 7.847, "beta": 109.31}, "sites": [["Ag", "4c", 0.1473, 0, 0.2229], ["B", "4c", 0.0604, 0.3124, 0.8246], ["B", "4c", 0.0968, 0.6654, 0.7868], ["B", "4c", 0.12, 0.5416, 0.2919], ["B", "4c", 0.1935, 0.0142, 0.8103], ["O", "4c", 0.0259, 0.7049, 0.2621], ["O", "4c", 0.0622, 0.3484, 0.2103], ["O", "4c", 0.0995, 0.1132, 0.8526], ["O", "4c", 0.1419, 0.468, 0.8283], ["O", "4c", 0.1873, 0.8058, 0.7982], ["O", "4c", 0.2127, 0.617, 0.2182], ["F", "4c", 0.1742, 0.5094, 0.4796]], "relaxed_in": "r²SCAN", "starting_structure": "a guess, made by putting other elements into another crystal's structure, and relaxing or resizing it with learned potentials"}, "ground_state": {"method": "r²SCAN", "program": "dft", "energy_above_hull_meV_per_atom": 1, "magnetic_order": "none"}, "notes_on_the_results": {"notes": ["Holes, whose edge lies at Γ: 6.97 mₑ along b, 22.2 along a and 570 normal to the ab plane, with a harmonic mean of 15.8. Within the layers the mass runs from 6.97 mₑ along b to 22.2 along a, with a harmonic mean of 10.6. Their density-of-states mass, with all bands and valleys, is 17.9 mₑ. At the edge's own wavevector, the next band lies 0.02 eV lower. Among the states within 0.1 eV of the edge, that vertical distance falls to zero."]}, "run_times": {"this_property": ["r²SCAN single point with band energies, 5 runs (24 atoms, 30 k-points): from 17 s (bands at 69 k-points) to 44 s (bands at 320 k-points) on 16 vCPUs (AMD EPYC), summing to 2.3 min.", "BoltzTraP2, band interpolation and Boltzmann transport (24 atoms, 7 bands, 277 irreducible k-points): 7 s on 4 vCPUs (AMD EPYC).", "Together these used 37 vCPU-minutes."]}}